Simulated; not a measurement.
{"series": "Paramagnetic pairs with a vacancy of N in cubic BN, at the charge +1", "what_changes": "its partner (a small v is a vacancy)", "about": "These values are gathered from the members' own records, and the series may have further members that aren't given here. A pair of members is compared in the methods that have both. The methods disagree on it if two put it in opposite orders, each by more than any stated margin, and it's otherwise too close to tell if one is within that margin. Signs are counted likewise. A percentage is null where the mean size is within the margin. Agreement between methods doesn't show that they're right.", "quantities": [{"quantity": "the principal hyperfine coupling of ¹¹B, for the shell and along the axis where it's largest in HSE06, in MHz", "methods_and_checks": ["These are calculated by DFT in VASP, in HSE06, a dielectric-dependent PBE0, r²SCAN and PBEsol, all at HSE06's static structure, with no spin–orbit coupling. Even in the hybrids, a small isotropic part can be off by tens of per cent or more for that reason, as each record's tests on radicals show. Each cell has one k-point. For the same spin density a coupling goes as 1/S. Against measured couplings, HSE06's median error in size was 7% for nuclei other than transition-metal guests' own, which passed our check, and 39% for those, which missed it: d³ and d⁵ ions were too small, and the d⁷ and d⁸ ions of Co, Ni and Cu too large."], "members": [{"member": "Be_B, S = 1/2", "HSE06": 36.8, "DD-PBE0": 37.1, "r²SCAN": 48.9, "PBEsol": 35.8}, {"member": "C_B, S = 1/2", "HSE06": 41.6, "DD-PBE0": 41.9, "r²SCAN": 51.5, "PBEsol": 42.6}, {"member": "C_N, S = 1/2", "HSE06": 51.2, "DD-PBE0": 51.4, "r²SCAN": 68.4, "PBEsol": 48.1}, {"member": "H_i, S = 1/2", "HSE06": 179.0, "DD-PBE0": 177.0, "r²SCAN": 198.0, "PBEsol": 159.0}, {"member": "Mg_B, S = 1/2", "HSE06": 27.5, "DD-PBE0": 27.7, "r²SCAN": 39.9, "PBEsol": 26.8}, {"member": "O_N, S = 1/2", "note": "never the lowest charge", "HSE06": 121.0, "DD-PBE0": 121.0, "r²SCAN": 134.0, "PBEsol": 111.0}, {"member": "S_N, S = 1/2", "note": "perhaps not the lowest state", "HSE06": 150.0, "DD-PBE0": 150.0, "r²SCAN": 163.0, "PBEsol": 150.0}, {"member": "Si_B, S = 1/2", "HSE06": 161.0, "DD-PBE0": 160.0, "r²SCAN": 189.0, "PBEsol": 143.0}, {"member": "v_B, S = 1/2", "HSE06": -22.0, "DD-PBE0": -21.4, "r²SCAN": -23.5, "PBEsol": -14.5}], "agreement": {"margin": 1.0, "all methods": {"on_each_member's_sign": {"agree": 9, "disagree": 0}, "on_each_pair's_order": {"agree": 35, "disagree": 1}}, "DD-PBE0 against HSE06": {"on_each_member's_sign": {"agree": 9, "disagree": 0}, "on_each_pair's_order": {"agree": 36, "disagree": 0}, "mean_difference": -0.156, "mean_absolute_difference_as_percent_of_the_mean_size": 0.6, "mean_absolute_difference_in_changes_between_members_as_percent_of_their_mean_size": 1.0}, "r²SCAN against HSE06": {"on_each_member's_sign": {"agree": 9, "disagree": 0}, "on_each_pair's_order": {"agree": 36, "disagree": 0}, "mean_difference": 13.7, "mean_absolute_difference_as_percent_of_the_mean_size": 16.0, "mean_absolute_difference_in_changes_between_members_as_percent_of_their_mean_size": 10.3}, "PBEsol against HSE06": {"on_each_member's_sign": {"agree": 9, "disagree": 0}, "on_each_pair's_order": {"agree": 35, "disagree": 1}, "mean_difference": -4.92, "mean_absolute_difference_as_percent_of_the_mean_size": 7.8, "mean_absolute_difference_in_changes_between_members_as_percent_of_their_mean_size": 12.5}}}, {"quantity": "the principal hyperfine coupling of ¹⁴N, for the shell and along the axis where it's largest in HSE06, in MHz", "methods_and_checks": ["These are calculated by DFT in VASP, in HSE06, a dielectric-dependent PBE0, r²SCAN and PBEsol, all at HSE06's static structure, with no spin–orbit coupling. Even in the hybrids, a small isotropic part can be off by tens of per cent or more for that reason, as each record's tests on radicals show. Each cell has one k-point. For the same spin density a coupling goes as 1/S. Against measured couplings, HSE06's median error in size was 7% for nuclei other than transition-metal guests' own, which passed our check, and 39% for those, which missed it: d³ and d⁵ ions were too small, and the d⁷ and d⁸ ions of Co, Ni and Cu too large."], "members": [{"member": "Be_B, S = 1/2", "HSE06": 2.38, "DD-PBE0": 2.34, "r²SCAN": 3.51, "PBEsol": 1.84}, {"member": "C_B, S = 1/2", "HSE06": 5.41, "DD-PBE0": 5.38, "r²SCAN": 6.26, "PBEsol": 4.96}, {"member": "C_N, S = 1/2", "HSE06": 2.55, "DD-PBE0": 2.57, "r²SCAN": 3.02, "PBEsol": 2.96}, {"member": "H_i, S = 1/2", "HSE06": 6.1, "DD-PBE0": 6.08, "r²SCAN": 6.88, "PBEsol": 6.25}, {"member": "Mg_B, S = 1/2", "HSE06": 3.5, "DD-PBE0": 3.45, "r²SCAN": 4.65, "PBEsol": 2.85}, {"member": "O_N, S = 1/2", "note": "never the lowest charge", "HSE06": 16.7, "DD-PBE0": 16.6, "r²SCAN": 18.3, "PBEsol": 15.7}, {"member": "S_N, S = 1/2", "note": "perhaps not the lowest state", "HSE06": 13.0, "DD-PBE0": 12.9, "r²SCAN": 13.9, "PBEsol": 13.3}, {"member": "Si_B, S = 1/2", "HSE06": 14.5, "DD-PBE0": 14.4, "r²SCAN": 16.6, "PBEsol": 13.0}, {"member": "v_B, S = 1/2", "HSE06": 124.0, "DD-PBE0": 121.0, "r²SCAN": 130.0, "PBEsol": 87.6}], "agreement": {"margin": 1.0, "all methods": {"on_each_member's_sign": {"agree": 9, "disagree": 0}, "on_each_pair's_order": {"agree": 32, "disagree": 0, "too_close_to_tell": 4}}, "DD-PBE0 against HSE06": {"on_each_member's_sign": {"agree": 9, "disagree": 0}, "on_each_pair's_order": {"agree": 33, "disagree": 0, "too_close_to_tell": 3}, "mean_difference": -0.38, "mean_absolute_difference_as_percent_of_the_mean_size": 1.8, "mean_absolute_difference_in_changes_between_members_as_percent_of_their_mean_size": 2.2}, "r²SCAN against HSE06": {"on_each_member's_sign": {"agree": 9, "disagree": 0}, "on_each_pair's_order": {"agree": 33, "disagree": 0, "too_close_to_tell": 3}, "mean_difference": 1.66, "mean_absolute_difference_as_percent_of_the_mean_size": 8.0, "mean_absolute_difference_in_changes_between_members_as_percent_of_their_mean_size": 5.0}, "PBEsol against HSE06": {"on_each_member's_sign": {"agree": 9, "disagree": 0}, "on_each_pair's_order": {"agree": 32, "disagree": 0, "too_close_to_tell": 4}, "mean_difference": -4.41, "mean_absolute_difference_as_percent_of_the_mean_size": 22.0, "mean_absolute_difference_in_changes_between_members_as_percent_of_their_mean_size": 27.8}}}]}